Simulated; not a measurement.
{"series": "S at the Σ5 (210)[001] symmetric tilt boundary of fcc metals", "what_changes": "the host", "about": "These values are gathered from the members' own records, and the series may have further members that aren't given here. A pair of members is compared in the methods that have both. The methods disagree on it if two put it in opposite orders, each by more than any stated margin, and it's otherwise too close to tell if one is within that margin. Signs are counted likewise. A percentage is null where the mean size is within the margin. Agreement between methods doesn't show that they're right.", "quantities": [{"quantity": "segregation energy, in eV: the guest's lowest form at the boundary less its lowest in the bulk, so negative where it's bound", "methods_and_checks": [{"for": ["Ni"], "about": "In our tests on 14 cases in metals, twice the area moved the lowest segregation energy by 0.04 eV on average (6% of the mean size, and at most 0.20 eV), and the change in the work of separation by 0.05 eV on average (5% of the mean size, and at most 0.39 eV). Harder searches on other potentials found a form over 0.05 eV lower, in the bulk or at the boundary, in none of 40 random cases, and on the faces in 1 of 40. This sort missed its lab check, of segregation energies in metals. Differences between guests' enthalpies in one metal were off by 0.43 eV, or 139% of their measured size. The median of three of our higher-energy boundaries stood for a polycrystal. Ours is the lowest site's energy at 0 K, while a measurement is made hot, and averages over many sites."}, {"for": ["Cu", "Rh", "Ag", "Ir", "Au"], "about": "r²SCAN relaxations, from a learned potential's search, with the other methods as single points on those structures, scaled to their own lattices. They're at 0 K, with one guest in a small periodic cell. In our tests on 14 cases in metals, twice the area moved the lowest segregation energy by 0.04 eV on average (6% of the mean size, and at most 0.20 eV), and the change in the work of separation by 0.05 eV on average (5% of the mean size, and at most 0.39 eV). Harder searches on other potentials found a form over 0.05 eV lower, in the bulk or at the boundary, in none of 40 random cases, and on the faces in 1 of 40. This sort missed its lab check, of segregation energies in metals. Differences between guests' enthalpies in one metal were off by 0.43 eV, or 139% of their measured size. The median of three of our higher-energy boundaries stood for a polycrystal. Ours is the lowest site's energy at 0 K, while a measurement is made hot, and averages over many sites."}], "members": [{"member": "Ni"}, {"member": "Cu", "r²SCAN": -1.16, "PBEsol": -1.08, "RPBE": -0.97}, {"member": "Rh", "r²SCAN": -1.81, "PBEsol": -1.75, "RPBE": -1.66}, {"member": "Ag", "r²SCAN": -0.57, "PBEsol": -0.64, "RPBE": -0.51}, {"member": "Ir", "r²SCAN": -2.0, "PBEsol": -1.91, "RPBE": -1.79}, {"member": "Au", "r²SCAN": -0.66, "PBEsol": -0.76, "RPBE": -0.59}]}, {"quantity": "change in the ideal work of separation, in eV for each guest, when the boundary is parted into two free faces, with the guest in its lowest form on or just under either face", "methods_and_checks": [{"for": ["Ni"], "about": "In our tests on 14 cases in metals, twice the area moved the lowest segregation energy by 0.04 eV on average (6% of the mean size, and at most 0.20 eV), and the change in the work of separation by 0.05 eV on average (5% of the mean size, and at most 0.39 eV). Harder searches on other potentials found a form over 0.05 eV lower, in the bulk or at the boundary, in none of 40 random cases, and on the faces in 1 of 40. This sort passed its lab check, of the sign of a guest's effect on cohesion in metals. Most of those measurements are loose, and the size of the change is unchecked."}, {"for": ["Cu", "Rh", "Ag", "Ir", "Au"], "about": "r²SCAN relaxations, from a learned potential's search, with the other methods as single points on those structures, scaled to their own lattices. They're at 0 K, with one guest in a small periodic cell. In our tests on 14 cases in metals, twice the area moved the lowest segregation energy by 0.04 eV on average (6% of the mean size, and at most 0.20 eV), and the change in the work of separation by 0.05 eV on average (5% of the mean size, and at most 0.39 eV). Harder searches on other potentials found a form over 0.05 eV lower, in the bulk or at the boundary, in none of 40 random cases, and on the faces in 1 of 40. This sort passed its lab check, of the sign of a guest's effect on cohesion in metals. Most of those measurements are loose, and the size of the change is unchecked."}], "members": [{"member": "Ni"}, {"member": "Cu", "r²SCAN": -1.48, "PBEsol": -1.37, "RPBE": -1.25}, {"member": "Rh", "note": "In r²SCAN, on the faces, the cell without the guest is magnetic, which may be an artefact.", "r²SCAN": -1.98, "PBEsol": -1.99, "RPBE": -1.89}, {"member": "Ag", "r²SCAN": -0.83, "PBEsol": -0.83, "RPBE": -0.71}, {"member": "Ir", "note": "So its faces are metastable, and the value of a guest that disturbs them is unsure by up to about 0.5 eV.", "r²SCAN": -3.58, "PBEsol": -3.46, "RPBE": -3.37}, {"member": "Au", "r²SCAN": -1.45, "PBEsol": -1.45, "RPBE": -1.31}]}]}